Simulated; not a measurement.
{"property": "binding of a point defect to a dislocation", "host": "W", "host_structure": "bcc", "dislocation": "1/2⟨111⟩ 71° mixed dislocation", "burgers_vector": "1/2⟨111⟩, 2.73 Å long", "line": "⟨111⟩", "glide_plane": "{110}", "defect": "Ge in place of W", "series": ["Substitutes for W, and its vacancy, at the 1/2⟨111⟩ 71° mixed dislocation in W, by defect", "Ge in place of W at the dislocations of W, by dislocation", "Substitutional Ge at the 1/2⟨111⟩ 71° mixed dislocation in bcc elements, by host"], "definition": "The defect's energy in the perfect crystal less that at its best place found at the core, each over the same cell without it, so that a positive value means attraction. The defect is defined by the atoms added and removed, and may take any shape.", "cell": "A periodic cell of 609 atoms, 8.2 Å long along the line, has two straight dislocations of opposite sign. Each lies 22 Å from the nearest other, and the cell was strained to cancel its mean normal stresses across the line, which leaves shear stresses of up to 0.9 GPa. One dislocation takes the defect.", "method": "Plane-wave PAW DFT in our DFT code, at 0 K, with no vibrations or spin–orbit coupling. Every run has a cutoff of 330 eV (the middle of its fade, and below the program's default for many elements), with our DFT code's larger frozen core for W, and Gaussian smearing of 0.25 eV. PBEsol relaxed the structures, at its own lattice. The values in r²SCAN and RPBE are single points on those, scaled to each one's own volume. Each supercell's energy follows our DFT code's search for lower electronic states, magnetic ones included. The reference is a perfect supercell of 216 atoms with the same length along the line. Forces are under 0.02 eV/Å, with the atoms over 11 Å across the line from the defect held, on a 1×1×2 k-mesh that is shifted by a quarter step. Half-shifted meshes of 2×2×8 and 3×3×8 in the two cells, run from the same moments with no new search, change PBEsol's binding by -0.04 eV, which is added to each method's value. They also decide between places within 0.08 eV.", "search": "At the core the learned potential PET-MAD made 31 relaxations, from unlike sites and from random leaps. DFT relaxed 6 structures: the lowest of those and some sites picked for their strain or bonding. The perfect crystal was searched likewise, with 1 in DFT.", "known_errors": "This kind of calculation narrowly missed its check against measurements. r²SCAN gave 9 of 13 bindings within a factor of 1.5 (median error 18%), while H in Al, N in Fe, O in Ta and Ag in Al were 36 to 70% too weak. Differences between like cases had 13 of 16 signs right, but a median error of 53%, where 50% was allowed. That covers only the hosts Al, Fe, Ni, Cu, Ag, Ta and W. In a test with embedded-atom potentials, this cell bound a vacancy 9% more strongly in W and 9% more strongly in Fe than a cell over twice as wide. In 5 DFT repeats, a line at least half as long again changed the binding by 0.015 eV (3%) on average. In 11 random cases, a search twice as wide and from another seed changed none by over 0.03 eV (3%). On nine bindings in Al, Cu, Mo and W, eight of them in smaller cells, r²SCAN in VASP differed by 0.012 eV (2%) on average, and by at most 0.035 eV (9%). On 27 in Al, Nb and Ta it differed by 0.029 eV (4%) on average, and most for Fe, whose moments differed too: by 0.12 eV (14%) in Ta, and by 0.23 eV in Nb, where our DFT code found no binding. In 58 tests of r²SCAN, PBEsol and RPBE on small cells, these settings gave forces within 0.5% of those at 600 eV with the default cores.", "binding_energy_eV": {"PBEsol": 1.19, "r²SCAN": 1.29, "RPBE": 1.14}, "agreement": "All find attraction. They span 0.15 eV, or 12% of their mean size.", "by_place": {"about": "PBEsol's binding at each unlike place that it relaxed, on the relaxations' mesh, plus the finer meshes' change of the best place's binding. So the other rows can be 0.1 eV off.", "columns": ["x from the core's middle (Å)", "y", "the clean site's volume (% over the crystal's)", "nearest atoms", "binding (eV)"], "rows": [[-1.2, -0.5, -3.1, "11 W at 2.47–3.08 Å", 1.19], [1.2, -0.5, -2.9, "11 W at 2.47–3.07 Å", 1.18], [-1.4, 1.9, 13.0, "10 W at 2.68–3.21 Å", 0.94], [0.0, -2.8, -5.1, "14 W at 2.61–3.11 Å", 0.28], [-16.2, 0.2, -0.1, "14 W at 2.74–3.15 Å", 0.05, "between the dislocations"]]}, "structures_in_PBEsol": {"about": "Of the main states. Atoms are given in Å from the guest, with z along the line, and at the core y normal to {110}. The crystal's nearest neighbours are 2.73 Å apart. A Löwdin charge depends on its basis, and suits only a comparison of the two places.", "clean_core": {"atoms_unlike_the_crystal's_by_common_neighbour_analysis_in_2.73_ang_of_line": {"other": 4}}, "at_the_core": {"ang_from_the_core's_middle": 1.2, "side": "the extra half-plane's (compressed)", "clean_site's_Voronoi_volume_percent_over_the_crystal's": -3.1, "nearest_atoms": "11 W at 2.47–3.08 Å", "ang_off_its_site": 0.06, "host_atoms_that_moved_over_0.3_bonds": 0, "Lowdin_charge_e": -0.41, "moment_added_to_the_cell_muB": 0.0, "atoms": ["Ge 0.00 0.00 0.00", "W 2.28 0.02 0.94", "W -2.35 0.14 -0.80", "W 1.17 -2.27 -0.86", "W -0.38 2.35 1.28", "W -0.01 -0.03 -2.72", "W -1.28 -2.21 1.00", "W 0.00 -0.02 2.77", "W -0.40 2.33 -1.46", "W 2.29 0.01 -1.77", "W -2.35 0.13 1.93", "W -1.28 -2.20 -1.73", "W 1.16 -2.27 1.86", "W 2.86 2.39 -0.25", "W -3.18 2.47 0.28"]}, "in_the_perfect_crystal": {"nearest_atoms": "14 W at 2.75–3.14 Å", "ang_off_its_site": 0.0, "host_atoms_that_moved_over_0.3_bonds": 0, "Lowdin_charge_e": -0.42, "moment_added_to_the_cell_muB": 0.0, "atoms": ["Ge 0.00 0.00 0.00", "W -2.59 0.00 -0.92", "W 2.59 0.00 0.92", "W -1.30 -2.24 0.92", "W 1.30 2.24 -0.92", "W 1.30 -2.25 -0.92", "W -1.30 2.25 0.92", "W 0.00 0.00 -2.76", "W 0.00 0.00 2.76", "W -1.28 -2.22 -1.82", "W -1.28 2.22 -1.81", "W 1.28 -2.22 1.82", "W 2.56 0.00 -1.82", "W 1.28 2.22 1.82", "W -2.56 0.00 1.82"]}}, "run_times": ["PBEsol relaxation of the host alone in the dipole's cell, with a search for lower electronic states, in our DFT code (609 atoms): 134 s on one H200.", "a search of a defect's sites and shapes, with the learned potential PET-MAD, 2 runs (216 to 609 atoms): 56 to 139 s each on 16 vCPUs (AMD EPYC, Intel Xeon).", "PBEsol relaxation of the defect in the dipole's cell, with a search for lower electronic states, in our DFT code, 6 runs (609 atoms): 123 to 136 s each on one H100.", "PBEsol single point of the host alone in the dipole's cell, on a finer mesh, in our DFT code (609 atoms): 82 s on one H100.", "PBEsol single point of the defect in the dipole's cell, on a finer mesh, in our DFT code, 2 runs (609 atoms): 84 to 85 s each on one H100.", "r²SCAN single point of the defect in the dipole's cell, with a search for lower electronic states, in our DFT code (609 atoms): 194 s on one H100.", "r²SCAN single point of the host alone in the dipole's cell, with a search for lower electronic states, in our DFT code (609 atoms): 190 s on one H200.", "RPBE single point of the defect in the dipole's cell, with a search for lower electronic states, in our DFT code (609 atoms): 104 s on one H100.", "RPBE single point of the host alone in the dipole's cell, with a search for lower electronic states, in our DFT code (609 atoms): 99 s on one H100.", "PBEsol relaxation of the host alone in the perfect supercell, with a search for lower electronic states, in our DFT code (216 atoms): 1,036 s on 8 vCPUs (AMD EPYC).", "PBEsol relaxation of the defect in the perfect supercell, with a search for lower electronic states, in our DFT code (216 atoms): 861 s on 8 vCPUs (AMD EPYC).", "PBEsol single point of the host alone in the perfect supercell, on a finer mesh, in our DFT code (216 atoms): 25 s on one H200.", "PBEsol single point of the defect in the perfect supercell, on a finer mesh, in our DFT code (216 atoms): 24 s on one H100.", "r²SCAN single point of the defect in the perfect supercell, with a search for lower electronic states, in our DFT code (216 atoms): 1,582 s on 8 vCPUs (AMD EPYC).", "r²SCAN single point of the host alone in the perfect supercell, with a search for lower electronic states, in our DFT code (216 atoms): 1,299 s on 8 vCPUs (AMD EPYC).", "RPBE single point of the defect in the perfect supercell, with a search for lower electronic states, in our DFT code (216 atoms): 916 s on 8 vCPUs (AMD EPYC).", "RPBE single point of the host alone in the perfect supercell, with a search for lower electronic states, in our DFT code (216 atoms): 767 s on 8 vCPUs (AMD EPYC)."]}